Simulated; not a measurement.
{"formula": "La(SeO3)Cl", "space_group": "Pnma", "property": "Bader charges", "method": {"name": "r²SCAN, with Bader's analysis of the density", "program": "our DFT code", "known_error": "In our tests on over 100 crystals, our DFT code's and VASP's mean charges of an element differed by 0.01 e in the median, and by about 0.3 e at most, in perchlorates, where our DFT code's match a calculation with all the electrons."}, "notes": ["A Bader charge is not an oxidation state: in a salt it's usually smaller, and in an alloy it also counts how the atoms share the space.", "Our own script averages the atoms' charges, and gives any maximum of the density on a bond between two like atoms of a non-metal or metalloid to those atoms.", "The remaining notes are on the crystal's structure and ground state.", "The gap in r²SCAN is typically 20 to 30% too narrow, by our tests."], "values": {"mean_charges_e": {"La": 2.26, "Se": 2.11, "Cl": -0.76, "O": -1.2}, "mean_basin_volumes_Å3": {"La": 19.3, "Se": 17.4, "Cl": 36.9, "O": 17.6}}, "structure": {"cell": {"a": 7.51, "b": 7.319, "c": 9.249}, "sites": [["La", "4c", 0.1184, 0.25, 0.0369], ["Se", "4c", 0.2151, 0.25, 0.629], ["Cl", "4c", 0.4587, 0.25, 0.1793], ["O", "4c", 0.2528, 0.25, 0.8076], ["O", "8d", 0.1462, 0.578, 0.0692]], "relaxed_in": "r²SCAN", "starting_structure": "a guess, made by putting other elements into another crystal's structure, and relaxing or resizing it with learned potentials"}, "ground_state": {"method": "r²SCAN", "program": "our DFT code", "energy_above_hull_meV_per_atom": 0, "magnetic_order": "none"}, "run_times": {"this_property": ["Our DFT code, r²SCAN single point with Bader charges (24 atoms, 72 k-points): 84 s on 4 vCPUs (Intel Xeon)."]}}